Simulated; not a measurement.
{"property": "nucleation of a metal on a surface: a small cluster, flat against heaped", "metal": "Mg", "atoms": 4, "substrate": "Ru(0001), with a full layer of H in fcc hollows", "series": ["Mg clusters on Ru(0001), with a full layer of H in fcc hollows, by the number of atoms", "Clusters of 4 atoms on Ru(0001), with a full layer of H in fcc hollows, by the metal", "Clusters of 4 Mg atoms, by the substrate"], "slab": "The slab was cut from the bulk crystal, with 4 atomic layers. The lowest 2 are held at the bulk's places. Its cell has 80 atoms.", "method": "Plane-wave PAW DFT, with a dipole correction, a 3×3 k-mesh and 0.15 eV of Gaussian smearing, from which the energies are extrapolated to none. r²SCAN+rVV10 (cutoff 510 eV) chose the structures. RPBE (510 eV) and PBEsol (510 eV) relaxed those again wherever they give a value, with no wider search. All are on r²SCAN+rVV10's lattice. In the DFT code each final energy had a search for lower electronic states with collinear spins, which doesn't try every magnetic order. There is no spin–orbit, zero-point or thermal term, and no vibrations were calculated. The free atom is in each method's lowest state, which needn't be the real atom's.", "search": "The learned potentials PET-MAD-S v1.6.0 and PET-OMat-S v1.0.0 (with D3) and a third one relaxed 450 random, grown and altered starts, and any that split or came within 4.3 Å of its periodic image was dropped. r²SCAN+rVV10 at 450 eV on a 2×2 k-mesh shifted off Γ began to relax 18 of their low structures, and went on with 8, of which 4 had the full settings. A potential also chose some of the relaxations' steps, but every structure here ends on DFT's own forces (at most 0.06 eV/Å, or 0.08 in the other relaxed methods).", "definitions": "A cluster is heaped if an atom sits on top of others, or stands over 1.2 Å above one and clearly further from the slab, so an upright one counts. Any other is called flat, and can be tilted, puckered or even three-dimensional. Either may be a saddle. One under which a bond of the slab has parted counts apart, as reacted. Reactions, alloying and defects weren't searched for. But for their difference, the energies are of the lower of flat and heaped, and a positive binding is a gain.", "known_errors": "This method missed our own marks against measurements. In r²SCAN+rVV10, dimers' binding on metals had a median error of 47% (0.09 eV; always guessing the measured median gives 34%), too strong in 6 of 14, with the right sign in 10 of 11 changes over 0.1 eV. Lone atoms' binding, nearly all on metals, had a median error of 26% (0.53 eV; always guessing the measured median gives 15%), too strong in 21 of 26, with the right sign in 48 of 62 changes over 0.1 eV. Whether the flat cluster of six is the lower gave the observed wetting in 50 of 59 pairs, and wrongly said 'wets' in 9 and 'does not wet' in 0, while guessing that metals alone are wetted gets 50. No nitride, silica or passivated face was among these. A search of twice the effort from another seed, on 25 random pairs of this sort, ended over 0.1 eV lower for 8 of 129 structures and as much higher for 1 (by at most 1.2 eV, or 11% of that one's binding against free atoms). It found 6 forms that the first hadn't, and missed 3. With a denser mesh (and a metal one layer thicker) or a wider sheet, the binding per atom of 12 clusters of four against free atoms moved by at most 0.09 eV (2%). Heaped less flat moved by at most 0.11 eV (10% of its mean size), but for one case whose new search missed the lowest heap, by 2.0 eV.", "energies_eV": {"heaped less flat, for the whole cluster (positive if flat is lower)": {"r²SCAN+rVV10": 0.95, "RPBE": 0.72, "PBEsol": 1.06}, "binding per atom, against lone adatoms": {"r²SCAN+rVV10": 0.18, "RPBE": 0.23, "PBEsol": 0.16}, "binding of the last atom, against a lone adatom": {"r²SCAN+rVV10": -0.01, "RPBE": 0.09, "PBEsol": 0.0}, "energy per atom over the bulk metal": {"r²SCAN+rVV10": 0.01, "RPBE": 0.22, "PBEsol": 0.02}, "binding per atom, against free atoms": {"r²SCAN+rVV10": 1.81, "RPBE": 1.12, "PBEsol": 1.7}, "binding against two clusters, of 2 and 2 atoms": {"r²SCAN+rVV10": 0.35, "RPBE": 0.27, "PBEsol": 0.38}}, "agreement_on_the_sign": {"heaped less flat, for the whole cluster (positive if flat is lower)": "all 3 methods agree", "binding per atom, against lone adatoms": "all 3 methods agree"}, "structures_in_r²SCAN+rVV10": {"surface_cell_ang": [[10.79, 0.0], [-5.39, 9.34]], "flat": {"shape": "planar", "raised_atoms": 0, "distances_between_neighbours_ang": [2.97, 2.98, 2.98, 2.99, 2.99], "each_atom's_nearest_in_the_slab_ang": ["H 2.04, H 2.15, H 2.19", "H 2.03, H 2.03, H 2.31, Ru 2.71, Ru 2.92, Ru 2.92", "H 2.04, H 2.15, H 2.19", "H 1.96, H 2.17, H 2.17, Ru 2.79, Ru 2.79, Ru 2.96"], "heights_over_the_clean_slab's_highest_atom_but_H_ang": [2.43, 2.4, 2.43, 2.37], "largest_move_of_a_slab_atom_but_H_ang": 0.06, "atoms'_Hirshfeld_moments_muB": [0.0, 0.1, 0.0, 0.2], "moment_of_the_cell_muB": 0.6, "work_function_eV": 3.57, "binding_within_the_cluster_lifted_off_and_frozen_eV": 0.8, "binding_of_that_frozen_cluster_to_the_slab_eV": 6.44, "distance_to_its_periodic_image_ang": 6.8, "atoms_from_its_middle_ang": ["Mg -0.74 1.29 0.02", "Mg -2.24 -1.29 -0.01", "Mg 0.74 -1.29 0.02", "Mg 2.24 1.29 -0.04"], "nearest_slab_atoms_ang": ["H 3.46 1.99 -1.40", "H -3.43 -0.38 -1.38", "H -2.04 -2.78 -1.38", "H -2.04 2.04 -1.36", "H 0.75 -2.78 -1.36", "H 0.71 2.09 -1.35", "H 2.17 -0.44 -1.35", "H -0.64 -0.37 -1.40", "Ru -3.39 -1.96 -2.38", "Ru 2.06 2.77 -2.39", "Ru 3.43 0.39 -2.39", "Ru -0.66 2.76 -2.36", "Ru 2.07 -1.96 -2.36", "Ru -0.65 -1.96 -2.37", "Ru -2.02 0.42 -2.37", "Ru 0.70 0.40 -2.40", "H -4.68 -2.70 -1.33", "H 2.06 4.27 -1.36", "H 4.73 -0.35 -1.36", "H -0.66 4.28 -1.34", "H 3.38 -2.71 -1.34"]}, "heaped": {"shape": "three-dimensional", "raised_atoms": 1, "distances_between_neighbours_ang": [2.91, 2.91, 2.91, 3.25, 3.25, 3.25], "each_atom's_nearest_in_the_slab_ang": ["H 2.02, H 2.02, H 2.28, Ru 2.69, Ru 2.91, Ru 2.91", "H 2.02, H 2.02, H 2.28, Ru 2.69, Ru 2.91, Ru 2.91", "H 3.51", "H 2.02, H 2.02, H 2.28, Ru 2.69, Ru 2.91, Ru 2.91"], "heights_over_the_clean_slab's_highest_atom_but_H_ang": [2.39, 2.39, 4.61, 2.39], "largest_move_of_a_slab_atom_but_H_ang": 0.06, "bader_charge_e": 3.06, "atoms'_Hirshfeld_moments_muB": [0.3, 0.3, 0.5, 0.3], "moment_of_the_cell_muB": 1.8, "work_function_eV": 3.29, "binding_within_the_cluster_lifted_off_and_frozen_eV": 1.63, "binding_of_that_frozen_cluster_to_the_slab_eV": 4.65, "distance_to_its_periodic_image_ang": 7.5, "atoms_from_its_middle_ang": ["Mg 0.00 1.88 -0.56", "Mg -1.63 -0.94 -0.56", "Mg 0.00 0.00 1.67", "Mg 1.63 -0.94 -0.56"], "nearest_slab_atoms_ang": ["H -1.37 -2.40 -1.92", "H 1.39 2.39 -1.92", "H 1.37 -2.40 -1.92", "H 2.76 0.01 -1.92", "H -2.76 0.01 -1.92", "H -1.39 2.39 -1.92", "H 0.00 0.00 -1.84", "Ru -2.73 -1.58 -2.93", "Ru 0.00 3.15 -2.93", "Ru 2.73 -1.58 -2.93", "Ru 1.36 0.79 -2.88", "Ru 0.00 -1.57 -2.88", "Ru -1.36 0.79 -2.88", "H 4.02 -2.32 -1.87", "H 0.00 4.64 -1.87", "H -4.02 -2.32 -1.87"]}}, "lone_adatom": {"binding_against_the_free_atom_eV": {"r²SCAN+rVV10": 1.63, "RPBE": 0.89, "PBEsol": 1.54}, "in_r²SCAN+rVV10": {"each_atom's_nearest_in_the_slab_ang": ["H 2.02, H 2.02, H 2.02, Ru 2.71, Ru 2.71, Ru 2.71"], "heights_over_the_clean_slab's_highest_atom_but_H_ang": [2.22], "largest_move_of_a_slab_atom_but_H_ang": 0.05, "bader_charge_e": 1.32, "atoms'_Hirshfeld_moments_muB": [-0.2], "moment_of_the_cell_muB": -0.2, "work_function_eV": 3.98}}, "free_atom's_unpaired_electrons": {"r²SCAN+rVV10": 0.0, "RPBE": 0.0, "PBEsol": 0.0}, "bulk_metal_cohesive_energy_eV": {"r²SCAN+rVV10": 1.82, "RPBE": 1.33, "PBEsol": 1.72}, "clean_slab_in_r²SCAN+rVV10": {"work_function_eV": 5.06}, "other_runs": "Those of the lone adatom, the clean slab and the other references are in this pair's record of two atoms, and each smaller cluster's in its own.", "run_times": ["relaxations with a learned potential, and not DFT, 5 runs (84 atoms): 1 to 13 s each on one shared H100.", "search for a cluster's structures on the learned potential PET-MAD-S v1.6.0 (84 atoms): 279 s on 8 vCPUs (Intel Xeon).", "search for a cluster's structures on the learned potential PET-OMat-S v1.0.0 (84 atoms): 193 s on 8 vCPUs (Intel Xeon).", "r²SCAN+rVV10 points of a first look at a cluster, in the DFT code, 9 runs (84 atoms): 10 to 12 s each on one H100.", "r²SCAN+rVV10 points of a first look at a cluster (first steps chosen on PET-OMat-S v1.0.0, corrected to them), in the DFT code, 6 runs (84 atoms): 16 to 20 s each on one H100.", "r²SCAN+rVV10 points of a first look at a cluster (first steps chosen on PET-MAD-S v1.6.0, corrected to them), in the DFT code, 3 runs (84 atoms): 18 to 22 s each on one H100.", "r²SCAN+rVV10 points that relax a cluster, with the search for lower states (first steps chosen on PET-OMat-S v1.0.0, corrected to them), in the DFT code, 2 runs (84 atoms): 68 to 109 s each on one H100.", "r²SCAN+rVV10 points that relax a cluster, with the search for lower states, in the DFT code (84 atoms): 67 s on one H100.", "r²SCAN+rVV10 points that relax a cluster, with the search for lower states (first steps chosen on PET-MAD-S v1.6.0, corrected to them), in the DFT code (84 atoms): 146 s on one H100.", "RPBE points that relax a cluster, with the search for lower states, in the DFT code (84 atoms): 34 s on one H100.", "PBEsol points that relax a cluster, with the search for lower states, in the DFT code (84 atoms): 26 s on one H100.", "r²SCAN+rVV10 single points of a cluster lifted off its slab, with the search for lower states, in the DFT code, 2 runs (4 atoms): 9 to 10 s each on one H100.", "RPBE points that relax a cluster, with the search for lower states (first steps chosen on PET-MAD-S v1.6.0, corrected to them), in the DFT code (84 atoms): 43 s on one H100.", "PBEsol points that relax a cluster, with the search for lower states (first steps chosen on PET-MAD-S v1.6.0, corrected to them), in the DFT code (84 atoms): 42 s on one H100."]}